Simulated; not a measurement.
{"series": "The (0001) films of MoP (WC type) with both faces ending in P", "what_changes": "the thickness", "about": "These values are gathered from the members' own records, and the series may have further members that aren't given here. A pair of members is compared in the methods that have both. The methods disagree on it if two put it in opposite orders, each by more than any stated margin, and it's otherwise too close to tell if one is within that margin. Signs are counted likewise. A percentage is null where the mean size is within the margin. Agreement between methods doesn't show that they're right.", "quantities": [{"quantity": "the ballistic conductance per area along [11-20], in 1/(fΩ m²)", "methods_and_checks": ["Plane-wave DFT in VASP, for perfect, free-standing cuts through the crystal, relaxed in r²SCAN in their shortest repeat, and scaled to each other method's lattice. PBEsol+SOC has spin–orbit coupling. Sizes are nominal. The ballistic conductance counts the open channels at 300 K, and isn't a resistivity. It hasn't been checked against measurements."], "members": [{"member": "0.48 nm, of MoP2", "note": "A start with moments didn't settle or gave no result, so a lower magnetic state may be missed.", "r²SCAN": 1.29, "PBEsol": 1.31, "RPBE": 1.26, "PBEsol+SOC": 1.15}, {"member": "0.80 nm, of Mo2P3", "r²SCAN": 0.826, "PBEsol": 0.852, "RPBE": 0.817, "PBEsol+SOC": 0.814}, {"member": "1.11 nm, of Mo3P4", "note": "In PBEsol+SOC the conductance changes by over half within 0.1 eV of the chemical potential, so a small error in the levels would move it much.", "r²SCAN": 0.271, "PBEsol": 0.313, "RPBE": 0.307, "PBEsol+SOC": 0.286}, {"member": "1.75 nm, of Mo5P6", "r²SCAN": 0.495, "PBEsol": 0.529, "RPBE": 0.513, "PBEsol+SOC": 0.511}, {"member": "3.02 nm, of Mo9P10", "r²SCAN": 0.527, "PBEsol": 0.57, "RPBE": 0.548, "PBEsol+SOC": 0.566}], "agreement": {"margin": 0.02, "all methods": {"on_each_member's_sign": {"agree": 5, "disagree": 0}, "on_each_pair's_order": {"agree": 10, "disagree": 0}}, "PBEsol against r²SCAN": {"on_each_member's_sign": {"agree": 5, "disagree": 0}, "on_each_pair's_order": {"agree": 10, "disagree": 0}, "mean_difference": 0.033, "mean_absolute_difference_as_percent_of_the_mean_size": 4.8, "mean_absolute_difference_in_changes_between_members_as_percent_of_their_mean_size": 2.6}, "RPBE against r²SCAN": {"on_each_member's_sign": {"agree": 5, "disagree": 0}, "on_each_pair's_order": {"agree": 10, "disagree": 0}, "mean_difference": 0.0072, "mean_absolute_difference_as_percent_of_the_mean_size": 3.3, "mean_absolute_difference_in_changes_between_members_as_percent_of_their_mean_size": 6.8}, "PBEsol+SOC against r²SCAN": {"on_each_member's_sign": {"agree": 5, "disagree": 0}, "on_each_pair's_order": {"agree": 10, "disagree": 0}, "mean_difference": -0.0164, "mean_absolute_difference_as_percent_of_the_mean_size": 6.5, "mean_absolute_difference_in_changes_between_members_as_percent_of_their_mean_size": 16.3}}}, {"quantity": "the ballistic conductance per area along [1-100], in 1/(fΩ m²)", "methods_and_checks": ["Plane-wave DFT in VASP, for perfect, free-standing cuts through the crystal, relaxed in r²SCAN in their shortest repeat, and scaled to each other method's lattice. PBEsol+SOC has spin–orbit coupling. Sizes are nominal. The ballistic conductance counts the open channels at 300 K, and isn't a resistivity. It hasn't been checked against measurements."], "members": [{"member": "0.48 nm, of MoP2", "note": "A start with moments didn't settle or gave no result, so a lower magnetic state may be missed.", "r²SCAN": 1.28, "PBEsol": 1.31, "RPBE": 1.25, "PBEsol+SOC": 1.14}, {"member": "0.80 nm, of Mo2P3", "r²SCAN": 0.808, "PBEsol": 0.851, "RPBE": 0.81, "PBEsol+SOC": 0.806}, {"member": "1.11 nm, of Mo3P4", "note": "In PBEsol+SOC the conductance changes by over half within 0.1 eV of the chemical potential, so a small error in the levels would move it much.", "r²SCAN": 0.271, "PBEsol": 0.312, "RPBE": 0.304, "PBEsol+SOC": 0.284}, {"member": "1.75 nm, of Mo5P6", "r²SCAN": 0.498, "PBEsol": 0.531, "RPBE": 0.515, "PBEsol+SOC": 0.511}, {"member": "3.02 nm, of Mo9P10", "r²SCAN": 0.525, "PBEsol": 0.566, "RPBE": 0.544, "PBEsol+SOC": 0.56}], "agreement": {"margin": 0.02, "all methods": {"on_each_member's_sign": {"agree": 5, "disagree": 0}, "on_each_pair's_order": {"agree": 10, "disagree": 0}}, "PBEsol against r²SCAN": {"on_each_member's_sign": {"agree": 5, "disagree": 0}, "on_each_pair's_order": {"agree": 10, "disagree": 0}, "mean_difference": 0.0376, "mean_absolute_difference_as_percent_of_the_mean_size": 5.6, "mean_absolute_difference_in_changes_between_members_as_percent_of_their_mean_size": 1.5}, "RPBE against r²SCAN": {"on_each_member's_sign": {"agree": 5, "disagree": 0}, "on_each_pair's_order": {"agree": 10, "disagree": 0}, "mean_difference": 0.0082, "mean_absolute_difference_as_percent_of_the_mean_size": 3.0, "mean_absolute_difference_in_changes_between_members_as_percent_of_their_mean_size": 6.1}, "PBEsol+SOC against r²SCAN": {"on_each_member's_sign": {"agree": 5, "disagree": 0}, "on_each_pair's_order": {"agree": 10, "disagree": 0}, "mean_difference": -0.0162, "mean_absolute_difference_as_percent_of_the_mean_size": 6.0, "mean_absolute_difference_in_changes_between_members_as_percent_of_their_mean_size": 15.7}}}, {"quantity": "the excess energy over the bulk and any surplus element, for the nominal surface, as a mean of both faces, in J/m²", "methods_and_checks": ["Plane-wave DFT in VASP, for perfect, free-standing cuts through the crystal, relaxed in r²SCAN in their shortest repeat, and scaled to each other method's lattice. PBEsol+SOC has spin–orbit coupling. Sizes are nominal. The ballistic conductance counts the open channels at 300 K, and isn't a resistivity. It hasn't been checked against measurements."], "members": [{"member": "0.48 nm, of MoP2", "note": "A start with moments didn't settle or gave no result, so a lower magnetic state may be missed.", "r²SCAN": 1.76, "PBEsol": 1.77, "RPBE": 1.44}, {"member": "0.80 nm, of Mo2P3", "r²SCAN": 1.48, "PBEsol": 1.55, "RPBE": 1.2}, {"member": "1.11 nm, of Mo3P4", "note": "In PBEsol+SOC the conductance changes by over half within 0.1 eV of the chemical potential, so a small error in the levels would move it much.", "r²SCAN": 1.33, "PBEsol": 1.4, "RPBE": 1.06}, {"member": "1.75 nm, of Mo5P6", "r²SCAN": 1.35, "PBEsol": 1.4, "RPBE": 1.07}, {"member": "3.02 nm, of Mo9P10", "r²SCAN": 1.36, "PBEsol": 1.42, "RPBE": 1.08}], "agreement": {"margin": 0.03, "all methods": {"on_each_member's_sign": {"agree": 5, "disagree": 0}, "on_each_pair's_order": {"agree": 7, "disagree": 0, "too_close_to_tell": 3}}, "PBEsol against r²SCAN": {"on_each_member's_sign": {"agree": 5, "disagree": 0}, "on_each_pair's_order": {"agree": 7, "disagree": 0, "too_close_to_tell": 3}, "mean_difference": 0.052, "mean_absolute_difference_as_percent_of_the_mean_size": 3.6, "mean_absolute_difference_in_changes_between_members_as_percent_of_their_mean_size": 14.1}, "RPBE against r²SCAN": {"on_each_member's_sign": {"agree": 5, "disagree": 0}, "on_each_pair's_order": {"agree": 7, "disagree": 0, "too_close_to_tell": 3}, "mean_difference": -0.286, "mean_absolute_difference_as_percent_of_the_mean_size": 19.6, "mean_absolute_difference_in_changes_between_members_as_percent_of_their_mean_size": 10.1}}}]}